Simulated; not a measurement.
{"formula": "FrOs2O6", "space_group": "Fd-3m", "property": "phonon spectrum", "method": {"name": "harmonic phonons by finite displacements in r²SCAN", "program": "The DFT code for the forces and phonopy 4.13 for the interpolation, with our own scripts for the force constants and sums", "known_error": "In our tests on crystals that r²SCAN makes magnetic metals, the highest optical frequency at Γ, without any longitudinal shift, was typically 4% from the measured one and at worst 19% (12 crystals), but it gave a stable ferromagnet (hcp Co) a large imaginary mode in two programs."}, "notes": ["The force constants are from frozen waves at 4 distinct wavevectors, on a superlattice that is at least 14 Å across.", "Its magnetic state has less symmetry than its space group, as has any distortion that comes with it, which can split modes, and where it makes two kinds of one named point, the softer is listed.", "The electrons are smeared by 0.15 eV, which weakens any anomaly that comes from the Fermi surface.", "The sums over the modes are given whether or not the crystal survives to each temperature, and leave out anharmonicity, thermal expansion, the electrons' part and the spins' part.", "The k-points can move a metal's low modes far: in our tests a denser mesh raised one by half in one metal, and made a large imaginary one real in another.", "The spectrum is that of this magnetic state, and weak moments that the real metal lacks could hide an instability.", "An instability that the Fermi surface causes between the calculated wavevectors could be missed, as could a weak one to a uniform strain.", "The Debye temperature is that of a Debye spectrum with the same mean frequency, and can lie far from the usual one, which rests on the sound waves.", "The dispersion's lines are in the reciprocal axes of the conventional cell, and run from Γ up to the wave that doubles the primitive cell. A point with * is interpolated, which is least sure for the lowest branches, and can make a real mode imaginary. The moments make some equivalent directions unlike. Each line is only one of those, and its indices don't say which.", "The vibrations are calculated without spin–orbit coupling, which can shift them with such heavy atoms.", "The remaining notes are on the crystal's structure and ground state.", "Rough estimates, from structures that learned potentials relaxed, put some other structures of this formula higher, and DFT didn't calculate them.", "Nearly all the compounds of Fr from which the hull is built are copies of like elements' compounds, so a missing competing phase is likelier than usual.", "Without a U, r²SCAN can turn an insulating oxide or halide with moments into a metal.", "The magnetic orders were compared without spin–orbit coupling, which is strong on Os, and can change which is lowest.", "r²SCAN can give a metal moments that are too large, or that the real one lacks, and can choose the wrong order."], "caution": "Some of these results are doubtful; see the notes after them.", "values": {"has_imaginary_modes": false, "highest_frequency_cm-1": 742, "optical_frequencies_at_gamma_cm-1": [48, 48, 51, 52, 56, 56, 104, 104, 104, 136, 149, 165, 187, 187, 196, 215, 215, 220, 220, 251, 260, 260, 265, 269, 269, 289, 296, 318, 361, 361, 406, 419, 419, 420, 436, 453, 453, 502, 522, 562, 576, 576, 625, 629, 629, 659, 664, 664, 688, 693, 693], "frequencies_at_zone_boundary_cm-1": {"X": [36, 43, 46, 47, 47, 52, 59, 65, 122, 126, 132, 132, 146, 146, 168, 176, 189, 202, 212, 212, 231, 231, 236, 244, 244, 249, 285, 297, 343, 348, 348, 369, 372, 372, 389, 408, 424, 424, 427, 444, 493, 493, 552, 592, 613, 613, 639, 642, 645, 646, 667, 679, 679, 742], "L": [39, 40, 46, 48, 49, 54, 62, 62, 89, 125, 128, 130, 134, 140, 176, 180, 191, 202, 206, 213, 219, 243, 247, 250, 254, 256, 270, 278, 307, 332, 336, 357, 395, 398, 403, 416, 420, 423, 447, 459, 494, 494, 559, 565, 613, 625, 640, 648, 649, 659, 667, 675, 702, 723]}, "dispersion_cm-1": {"(ζ, 0, 0)": {"ζ = 0": [0, 0, 0, 48, 48, 51, 52, 57, 57, 104, 104, 104, 136, 149, 165, 187, 187, 196, 215, 215, 220, 220, 251, 260, 260, 265, 269, 269, 289, 296, 318, 361, 361, 406, 419, 419, 420, 436, 453, 453, 502, 522, 562, 577, 577, 625, 629, 629, 659, 664, 664, 688, 693, 693], "ζ = 1/2*": [35, 38, 45, 48, 49, 50, 67, 71, 97, 98, 101, 111, 144, 152, 177, 191, 195, 202, 202, 207, 229, 236, 245, 252, 253, 258, 272, 281, 316, 333, 336, 348, 361, 389, 408, 415, 419, 436, 443, 447, 498, 509, 556, 583, 596, 626, 633, 636, 653, 655, 668, 671, 686, 729], "ζ = 1": [36, 43, 46, 47, 47, 52, 59, 65, 122, 126, 132, 132, 146, 146, 168, 176, 189, 202, 212, 212, 231, 231, 236, 244, 244, 249, 285, 297, 343, 348, 348, 369, 372, 372, 389, 408, 424, 424, 427, 444, 493, 493, 552, 592, 613, 613, 639, 642, 645, 646, 667, 679, 679, 742]}, "(ζ, ζ, 0)": {"ζ = 0": [0, 0, 0, 48, 48, 51, 52, 57, 57, 104, 104, 104, 136, 149, 165, 187, 187, 196, 215, 215, 220, 220, 251, 260, 260, 265, 269, 269, 289, 296, 318, 361, 361, 406, 419, 419, 420, 436, 453, 453, 502, 522, 562, 577, 577, 625, 629, 629, 659, 664, 664, 688, 693, 693], "ζ = 1/2*": [38, 40, 45, 47, 49, 53, 67, 96, 97, 97, 103, 133, 139, 146, 173, 180, 190, 195, 212, 218, 221, 239, 245, 250, 257, 260, 270, 284, 317, 320, 337, 356, 390, 399, 407, 416, 417, 426, 444, 453, 493, 498, 558, 571, 612, 628, 638, 646, 654, 659, 664, 675, 698, 725], "ζ = 1": [37, 41, 43, 48, 51, 51, 59, 62, 123, 124, 125, 133, 142, 157, 168, 169, 188, 194, 201, 220, 236, 237, 246, 256, 257, 261, 262, 278, 301, 344, 345, 367, 387, 398, 412, 414, 419, 427, 435, 452, 489, 494, 552, 576, 617, 629, 637, 654, 657, 664, 666, 677, 697, 728]}, "(ζ, ζ, ζ)": {"ζ = 0": [0, 0, 0, 48, 48, 51, 52, 57, 57, 104, 104, 104, 136, 149, 165, 187, 187, 196, 215, 215, 220, 220, 251, 260, 260, 265, 269, 269, 289, 296, 318, 361, 361, 406, 419, 419, 420, 436, 453, 453, 502, 522, 562, 577, 577, 625, 629, 629, 659, 664, 664, 688, 693, 693], "ζ = 1/4*": [34, 35, 42, 49, 49, 51, 59, 61, 92, 95, 106, 109, 136, 158, 168, 183, 192, 202, 209, 215, 223, 236, 247, 253, 254, 261, 272, 280, 297, 309, 328, 358, 379, 401, 412, 417, 418, 430, 451, 452, 497, 511, 562, 567, 599, 626, 632, 642, 655, 661, 665, 676, 696, 715], "ζ = 1/2": [39, 40, 46, 48, 49, 54, 62, 62, 89, 125, 128, 130, 134, 140, 176, 180, 191, 202, 206, 213, 219, 243, 247, 250, 254, 256, 270, 278, 307, 332, 336, 357, 395, 398, 403, 416, 420, 423, 447, 459, 494, 494, 559, 565, 613, 625, 640, 648, 649, 659, 667, 675, 702, 723]}}, "density_of_states": {"bin_width_cm-1": 40, "percent_of_modes": [3, 11, 6, 6, 7, 8, 10, 4, 5, 3, 9, 3, 4, 2, 2, 5, 9, 3, 1]}, "mean_frequency_cm-1": 328, "mean_frequency_by_element_cm-1": {"Fr": 47, "Os": 188, "O": 422}, "debye_temperature_of_the_mean_frequency_K": 630, "widest_gap_cm-1": 30, "branch_groups": [{"branches": 40, "range_cm-1": [0, 459], "kinetic_energy_percent": {"O": 56, "Os": 29, "Fr": 15}}, {"branches": 2, "range_cm-1": [489, 522], "kinetic_energy_percent": {"O": 100}}, {"branches": 12, "range_cm-1": [552, 742], "kinetic_energy_percent": {"O": 98}}], "zero_point_energy_meV_per_atom": 61.1, "vibrational_free_energy_meV_per_atom": {"50 K": 60, "100 K": 58, "200 K": 45, "298 K": 24, "600 K": -76, "1000 K": -265}, "vibrational_entropy_J_per_K_mol_atoms": {"50 K": 3.2, "100 K": 7.9, "200 K": 16.6, "298 K": 23.7, "600 K": 38.9, "1000 K": 51.1}, "isochoric_heat_capacity_J_per_K_mol_atoms": {"50 K": 4.7, "100 K": 9.3, "200 K": 16.0, "298 K": 19.6, "600 K": 23.3, "1000 K": 24.3}, "isochoric_specific_heat_at_298_K_J_per_g_K": 0.252, "mean_on_site_force_constant_N_per_m": {"Fr": 32, "Os": 529, "O": 199}, "rms_displacement_along_one_axis_at_298_K_Å": {"Fr": 0.126, "Os": 0.054, "O": 0.086}, "rms_displacement_along_one_axis_at_0_K_Å": {"Fr": 0.041, "Os": 0.025, "O": 0.057}}, "structure": {"origin_choice": 2, "cell": {"a": 10.179}, "sites": [["Fr", "8a", 0.125, 0.125, 0.125], ["Os", "16d", 0.5, 0.5, 0.5], ["O", "48f", 0.4363, 0.125, 0.125]], "relaxed_in": "r²SCAN", "starting_structure": "a guess, made by putting other elements into another crystal's structure, with its cell estimated from like compounds, by learned potentials and a fit to DFT's volumes"}, "ground_state": {"method": "r²SCAN", "program": "dft", "energy_above_hull_meV_per_atom": 0, "magnetic_order": "antiferromagnetic"}, "notes_on_the_results": {"notes": ["The zone's boundary is listed only where a wave doubles the cell. The softest mode there has 97% of its kinetic energy on Fr, and moves the atoms mostly across the wavevector. Fr moves furthest.", "It's calculated as a metal, without LO–TO splitting, so if the real crystal has a gap, the top of each band of modes may be too low.", "The forces are those of its calculated antiferromagnetic order at 0 K.", "The remaining notes are on the crystal's structure and ground state.", "In its magnetic order, a distortion shifts atoms by up to 0.07 Å, which is averaged out in the structure that is given.", "Spin–orbit coupling takes the ground state's density of states at the Fermi level from 0.27 to 0.34 per eV per atom."]}, "run_times": {"this_property": ["r²SCAN single point, 67 runs (spin-polarised): from 1.9 min (36 atoms, 108 k-points) to 25 min (72 atoms, 54 k-points) on 16 vCPUs, summing to 15 h.", "phonopy, phonon spectrum and thermal properties from given force constants (18 atoms): 2 s on 4 vCPUs (AMD EPYC).", "phonopy, phonon density of states from given force constants (18 atoms): 2 s on 4 vCPUs (AMD EPYC).", "phonopy, phonon dispersion from given force constants (18 atoms): 2 s on 4 vCPUs (AMD EPYC).", "Together these used 234 vCPU-hours."]}}